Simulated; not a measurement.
{"formula": "MnGe", "space_group": "P6_3/mmc", "property": "orbital make-up of the electronic states", "method": {"name": "r²SCAN, with Löwdin's projections of the states", "program": "our DFT code", "known_error": "In our tests on 61 crystals, our DFT code and VASP agreed within 0.05 eV on a centre and 1 point on a share nine times in ten, but another choice of orbitals often changes a share by 10 to 60% of itself, and typically moves a centre by 0.1 eV, or by 0.3 for an early metal's d and 0.7 for a metal's p."}, "notes": ["Our DFT code projects the states on free atoms' orbitals, made orthogonal by Löwdin's method, and our own script averages over energy, so counts and shares are approximate.", "A shell's centre is the mean energy of the middle 80% of its filled states, over all its element's atoms, and its marks are the means around their 10% and 90% points. Its count includes its share of the bonds, so a formally empty shell has one too.", "Energies are from the Fermi level, and states are counted down to −12 eV, or −17 for Ge 4s and Ge 4p. A shell may have gaps between its marks, so its centre is a mean and needn't be a level. Weight in a distant band can pull a mark far out, and the centre too.", "Densities of states are of both spins, and are converged to about 5%, except beside narrow peaks and in dips. Those at the Fermi level are averaged over about 0.1 eV, so beside a steep edge they take in its tail.", "The rest of the states lies in shells that aren't named, such as most elements' outer s, or in no orbital, as between the atoms. Most metals' empty p shells aren't projected on, so their neighbours' counts and shares take in part of that weight.", "The remaining notes are on the crystal's structure and ground state.", "r²SCAN can give a metal moments that are too large, or that the real one lacks, and can choose the wrong order.", "r²SCAN's large moments on Mn made several metals' volumes over 5% too large in our tests."], "structure": {"cell": {"a": 3.587, "c": 5.846}, "sites": [["Mn", "2a", 0, 0, 0], ["Ge", "2c", "1/3", "2/3", 0.25]], "relaxed_in": "r²SCAN", "starting_structure": "a guess, made by putting other elements into another crystal's structure, and relaxing or resizing it with learned potentials"}, "values": {"filled_shells": {"Mn 3d": {"electrons_per_atom": 5.7, "centre_eV": -2.76, "lower_mark_eV": -4.3, "upper_mark_eV": -1.1}, "Ge 4s": {"electrons_per_atom": 1.6, "centre_eV": -8.7, "lower_mark_eV": -10.4, "upper_mark_eV": -4.7}, "Ge 4p": {"electrons_per_atom": 3.1, "centre_eV": -2.89, "lower_mark_eV": -5.8, "upper_mark_eV": -0.9}}, "states_at_the_fermi_level_per_eV_per_atom": 0.27, "mean_states_per_eV_per_atom_in_ranges_from_the_fermi_level": {"−1.5 to 0 eV": 0.57, "−0.3 to 0 eV": 0.27, "0 to 0.3 eV": 0.28, "0 to 1.5 eV": 0.52}, "shares_at_the_fermi_level_percent": {"Ge 4p": 44, "Mn 3d": 43, "Ge 4s": 7, "the rest": 5}, "states_at_the_fermi_level_per_eV_per_atom_of_its_element": {"Mn 3d": 0.23, "Ge 4s": 0.037, "Ge 4p": 0.23}}, "ground_state": {"method": "r²SCAN", "program": "our DFT code", "energy_above_hull_meV_per_atom": 30, "magnetic_order": "ferromagnetic"}, "notes_on_the_results": {"notes": ["Within 1.5 eV of the Fermi level the density of states, per eV and atom and averaged over about 0.1 eV, is highest (1.01) at the lower end of that range. Within 1.5 eV of the Fermi level it is lowest (0.27) at the Fermi level.", "The remaining notes are on the crystal's structure and ground state.", "The crystal's relaxation began in space group Cmcm with 4 atoms in the primitive cell, and ended within 0.03 Å of the higher symmetry of space group P6_3/mmc."]}, "run_times": {"this_property": ["Our DFT code, r²SCAN single point with density of states (4 atoms, 726 k-points, 4,851-point k-mesh for the density of states, spin-polarised): 19 s on 16 vCPUs (AMD EPYC)."]}}